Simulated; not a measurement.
{"property": "ideal tensile strength", "host": "BeO", "host_structure": "wurtzite", "load": "tension along [2 -1 -1 0]", "series": ["Ideal strengths of wurtzite BeO", "The ideal strength of wurtzite crystals in tension along [2 -1 -1 0]"], "definition": "The crystal is stretched along [2 -1 -1 0], which is z, with its atoms and the other five stresses relaxed. The x axis is along [0 0 0 1]. The ideal strength is the first peak of the true stress against the engineering strain, along a path that keeps the cell's periodicity and the symmetry that the load leaves. It is an upper bound for a crystal with no defects, and real ones usually fail far below it.", "method": "r²SCAN, PBEsol and RPBE each relaxed the crystal and followed its own path, in VASP 6.6.1 (a patched build), in a cell of 4 atoms with 3,888 k-points and Gaussian smearing of 0.1 eV. All values are from plane waves to 600 eV and the PAW datasets Be and O_GW_new. Stresses were corrected for the basis's Pulay stress. An optimiser of ours relaxed whatever the load's symmetry leaves free, until what was left should change the stress by about 1% or 0.02 GPa, though a point, even the peak, can be some 6% high where the crystal is about to give way. The highest point was then nudged, within that symmetry, and relaxed again more tightly. A fall of under 2% or 0.03 GPa isn't counted as a peak. The peak is the highest calculated point, so its strain can be off by half a step, and its stress can be about 2% low. HSE06 is a single point at r²SCAN's peak, on 375 k-points. Its stress is the slope of its energy along that path, with r²SCAN's change to the finer mesh added, so it only estimates its own peak. The runs had no spin. r²SCAN's path was tested near its highest stress, and further back if it was unstable there. The test took the phonons by finite displacements (Phonopy), at the 8 wavevectors of a supercell of 32 atoms with 108 k-points, and long waves in every direction from the elastic constants under that stress. It misses instabilities at other wavevectors, and any that has healed by that strain. Wavevectors are in the conventional cell's reciprocal vectors. A long wave's stiffness isn't given where a phonon at Γ is imaginary. Gaps are those on the k-mesh. There is no spin–orbit coupling, zero-point motion or temperature.", "known_errors": "On the cases calculated so far, the main method missed its check against published measurements, most of them taken from abstracts or at second hand: the limit in tension should be at least the strength of the best whiskers, nanowires and sheets, and was 2.4 times that at the median of 31 axes. But it was over 10% below in 5, mostly fcc metals along [1 1 0], whose measurements are themselves doubtful. Over all, the order was right in 84% of the pairs whose measurements differ by over 30%. In a sample of cases, a finer k-mesh with less smearing moved most peaks by under 1%, but several metals' by up to 7%. Where a curve pauses, the mesh can also decide whether that pause counts as the first peak, and so change the value severalfold. Single points in a second code, our DFT code, on the same structures gave most peak stresses within 2%, and all over 1 GPa within 6%. Where PBEsol's peak was estimated in the same way as HSE06's, as a test, it missed that functional's own by 1% at the median, but by over 10% in a few cases.", "peak_stress_GPa": {"r2SCAN": 45.7, "PBEsol": 44.1, "RPBE": 40.0, "HSE06": 46.3}, "agreement": "The methods span 6.3 GPa, or 14% of their mean size.", "strain_at_the_peak_percent": {"r2SCAN": 27.5, "PBEsol": 27.5, "RPBE": 25.0}, "how_the_path_ends": {"r2SCAN, PBEsol and RPBE": "The stress passes through a smooth peak."}, "earlier_instability": "In r²SCAN the path becomes unstable at very roughly 20.1% strain and 43.8 GPa, which is 96% of its highest stress, by a long elastic wave that runs along about (0, -1, 0) in x, y and z and moves the atoms along (0, 0, 1), or else by a phonon at Γ, which is imaginary in the same test. The tests place it only between 43.7 and 45.1 GPa. Beyond that the crystal would leave this path. It may fail there, or turn into a less symmetric form that carries more, which wasn't followed.", "peak_stress_over_modulus_under_this_load_r2SCAN": 0.111, "unstrained_crystal": {"space_group": "P6_3mc (186)", "conventional_cell_to_which_the_indices_refer": {"r2SCAN": {"a_ang": 2.694, "c_ang": 4.376, "gamma": 120.0}, "PBEsol": {"a_ang": 2.696, "c_ang": 4.379, "gamma": 120.0}, "RPBE": {"a_ang": 2.735, "c_ang": 4.441, "gamma": 120.0}}, "modulus_under_this_load_from_the_elastic_constants_r2SCAN_GPa": 413, "the_same_from_a_parabola_through_the_path's_first_three_points_r2SCAN_GPa": 412, "structure_r2SCAN": {"cell_ang": [[0.0, 0.0, 2.694], [0.0, -2.333, -1.347], [4.376, 0.0, 0.0]], "atoms_ang": ["Be -0.002 -1.555 0.000", "Be 2.186 -0.778 1.347", "O 1.651 -1.555 0.000", "O 3.839 -0.778 1.347"]}}, "path_r2SCAN": {"columns": ["strain_percent", "stress_GPa", "energy_meV_per_atom", "volume_change_percent", "strain_along_x_percent", "strain_along_y_percent", "the_Be–O_bond_that_stretches_most_ang", "gap_eV"], "rows": ["0.0 | 0.01 | 0.0 | 0.0 | 0.0 | 0.0 | 1.645 | 8.53", "1.0 | 4.01 | 0.8 | 0.6 | -0.1 | -0.2 | 1.652 | 8.44", "2.5 | 9.53 | 5.2 | 1.5 | -0.3 | -0.6 | 1.663 | 8.32", "5.0 | 17.6 | 19.6 | 2.9 | -0.7 | -1.3 | 1.682 | 8.11", "7.5 | 24.5 | 41.8 | 4.2 | -1.1 | -1.9 | 1.703 | 7.9", "10.0 | 30.3 | 70.3 | 5.6 | -1.5 | -2.6 | 1.725 | 7.69", "12.5 | 35.0 | 103.7 | 6.7 | -1.9 | -3.3 | 1.748 | 7.48", "15.0 | 38.7 | 141.1 | 7.9 | -2.3 | -4.0 | 1.771 | 7.29", "17.5 | 41.6 | 181.4 | 8.9 | -2.7 | -4.7 | 1.796 | 7.11", "20.0 | 43.7 | 223.6 | 9.8 | -3.2 | -5.5 | 1.82 | 6.95", "22.5 | 45.1 | 267.0 | 10.7 | -3.6 | -6.3 | 1.845 | 6.8", "25.0 | 45.7 | 310.8 | 11.5 | -4.0 | -7.1 | 1.871 | 6.67", "27.5 | 45.7 | 354.3 | 12.2 | -4.3 | -8.0 | 1.896 | 6.55", "30.0 | 45.2 | 396.9 | 12.7 | -4.7 | -9.0 | 1.921 | 6.44", "32.5 | 44.1 | 438.0 | 13.1 | -5.1 | -10.1 | 1.946 | 6.28"]}, "tests_of_stability_r2SCAN": {"columns": ["strain_percent", "lowest_phonon", "stiffness_of_the_softest_long_wave_GPa"], "rows": ["15.0 | 7.03 THz at q = (0, 0, 0.5) | 69.7", "20.0 | 5.27 THz at q = (0, 0, 0.5) | 35.3", "22.5 | 2.16i THz at Γ | –"]}, "path_PBEsol_strain_percent_and_stress_GPa": "0.0 -0.01; 1.0 3.77; 2.5 9.04; 5.0 16.8; 7.5 23.4; 10.0 29.0; 12.5 33.6; 15.0 37.3; 17.5 40.1; 20.0 42.1; 22.5 43.5; 25.0 44.1; 27.5 44.1; 30.0 43.6; 32.5 41.1", "path_RPBE_strain_percent_and_stress_GPa": "0.0 0.0; 1.0 3.64; 2.5 8.64; 5.0 16.0; 7.5 22.2; 10.0 27.3; 12.5 31.5; 15.0 34.7; 17.5 37.1; 20.0 38.7; 22.5 39.6; 25.0 40.0; 27.5 39.8; 30.0 39.1", "at_the_highest_stress_r2SCAN": {"space_group": "Cmc2_1 (36)", "stresses_xx_yy_zz_yz_xz_xy_GPa_tension_positive": [0.02, 0.09, 45.7, 0.0, 0.0, 0.0], "bonds_in_the_cell_with_their_lengths_unstrained_and_here_ang": ["4 Be–O: 1.64 to 1.90", "2 Be–O: 1.64 to 1.60", "2 Be–O: 1.65 to 1.60"], "structure": {"cell_ang": [[0.0, 0.0, 3.435], [0.0, -2.146, -1.718], [4.186, 0.0, 0.0]], "atoms_ang": ["Be -0.005 -1.459 0.000", "Be 2.088 -0.687 1.718", "O 1.584 -1.313 0.000", "O 3.677 -0.833 1.718"]}}, "gaps_there_on_HSE06's_mesh_eV": {"HSE06": 7.48, "r2SCAN": 6.55}, "run_times": ["r²SCAN relaxation of the crystal, in VASP (4 atoms): 136 s on 16 vCPUs (AMD EPYC).", "r²SCAN relaxations along the path, in VASP (4 atoms): 790 s on 16 vCPUs (AMD EPYC).", "HSE06 single point at the peak, in VASP (4 atoms): 656 s on 32 vCPUs (AMD EPYC).", "r²SCAN single point at the peak, in VASP (4 atoms): 19 s on 16 vCPUs (AMD EPYC).", "r²SCAN phonons and stiffness of the unstrained crystal, in VASP (32 atoms): 719 s on 32 vCPUs (Intel Xeon).", "r²SCAN phonons and stiffness of the strained crystal, in VASP, 3 runs (32 atoms): 843 to 1,365 s each on 32 vCPUs (AMD EPYC).", "PBEsol relaxation of the crystal, in VASP (4 atoms): 19 s on 16 vCPUs (AMD EPYC).", "PBEsol relaxations along the path, in VASP (4 atoms): 323 s on 16 vCPUs (AMD EPYC).", "RPBE relaxation of the crystal, in VASP (4 atoms): 33 s on 16 vCPUs (AMD EPYC).", "RPBE relaxations along the path, in VASP (4 atoms): 329 s on 16 vCPUs (AMD EPYC)."]}